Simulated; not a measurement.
{"material": "F-43m AlSb(110) on F-43m BeSe(110)", "family": "junctions of semiconductors and insulators", "design": {"substrate": "BeSe", "film": "AlSb", "fit": 1}, "method": "One abrupt interface between two stoichiometric slabs in vacuum, at 0 K, with the film strained to the substrate. Indices are on the axes of each space group's standard setting. Each crystal was relaxed beforehand in r²SCAN+rVV10 in VASP. The learned potential PET-MAD ranked its faces and endings, and with D3 chose the arrangement, and but for magnetic metals and some other magnets set the film's thinning and inner displacements and each slab's far face, which DFT holds as they are. r²SCAN+rVV10 in our DFT code (PAW, 480 eV, dipole correction) relaxed up to 6 Å on each side of the interface, and the same atoms of each slab alone, for up to three pairs of endings. The values are those of the pair with the highest work of separation less the cost of its two cuts, which is the potential's less what the bare slabs gain in DFT. Band edges are those of the unstrained bulk crystals in HSE06, plus any spin–orbit shift from r²SCAN in VASP, lined up by the atoms' potentials in each slab's middle, and followed to the interface along any field there.", "check_against_measurements": {"summary": "The valence offsets were compared with published measurements on 103 pairs, whatever face was measured, and the conduction offsets on 40, many of them derived from measured gaps. They were 0.91 and 0.93 eV off (root mean square). Half of the valence offsets were within 0.38 eV, but 19 missed by over 1 eV, and the worst by 3.9 eV. Sorted afterwards, those with a face that is said to be made neutral by a partly filled plane, or with a warning of a field, did no better than predicting no change, and those with a gap of over 6 eV were about 1.2 eV off. The work and the dipole are unchecked. About a fifth of the library was added after this comparison: most of its magnets, ordered alloys and semimetals, every crystal of over 24 atoms, and those with Pr, Nd or a noble gas.", "properties": {"valence offset": {"bar": "missed, with a mean error in a change of 0.92 eV, against a bar of 0.35 and 1.76 for predicting no change", "least_change_taken_as_resolved": "0.95 eV"}, "conduction offset": {"bar": "missed, with a mean error in a change of 0.70 eV, against a bar of 0.35 and 1.42 for predicting no change", "least_change_taken_as_resolved": "0.95 eV"}}}, "known_limit": "Our DFT code often warns that a k-mesh, which is shifted off Γ, lacks the crystal's symmetry. For 107 bulk crystals with that warning, the HSE06 gaps were within 0.1 eV of VASP's. Its effect on the slabs is untested.", "warnings": ["Nothing tests how far the two crystals would react in time, or whether this interface could be grown. Other faces, endings or oxygen contents can give very different values."], "substrate": {"formula": "BeSe", "space_group": "F-43m", "lattice_lengths_A": [5.156, 5.156, 5.156], "face": "(110)", "cells_in_the_ending": 1, "outer_planes_before_relaxing": "BeSe, BeSe at 1.8 Å", "on_the_relaxed_bare_face": "each element's outermost atom lies at a depth of 0.0 Å for Se and 0.5 Å for Be", "hse06_gap_eV": 3.34, "r2scan_rvv10_gap_without_spin_orbit_coupling_eV": 3.06, "spin_orbit_coupling_included": true, "bare_ionisation_energy_eV": 6.39, "bare_electron_affinity_eV": 3.05}, "film": {"formula": "AlSb", "space_group": "F-43m", "lattice_lengths_A": [6.165, 6.165, 6.165], "face": "(110)", "cells_in_the_ending": 1, "outer_planes_before_relaxing": "AlSb, AlSb at 2.2 Å", "on_the_relaxed_bare_face": "each element's outermost atom lies at a depth of 0.0 Å for Sb and 0.8 Å for Al", "note": "The lattice lengths are the unstrained crystal's, and the bare levels the strained film's.", "hse06_gap_eV": 1.55, "r2scan_rvv10_gap_without_spin_orbit_coupling_eV": 1.45, "spin_orbit_coupling_included": true, "bare_ionisation_energy_eV": 5.19, "bare_electron_affinity_eV": 3.63}, "fit": "2 cells of AlSb(110) on 3 of BeSe(110), with [001] along [1-1-2], in 56.4 Å² and 104 atoms; the film is strained by +2.4% and +2.4% in the plane and −1.4% along its normal", "values": {"valence_offset_eV": 1.07, "conduction_offset_eV": -0.71, "work_of_separation_J_per_m2": 0.24, "shortest_distance_across_A": 2.39, "interface_dipole_eV": -0.13, "alignment": "straddling (type I), with the lower conduction edge in AlSb and the higher valence edge in AlSb"}, "standard_errors": {}, "definitions": {"valence_offset_eV": "The film's valence edge less the substrate's.", "conduction_offset_eV": "The film's conduction edge less the substrate's.", "work_of_separation_J_per_m2": "The energy to part the interface into two relaxed slabs, with the film still strained.", "shortest_distance_across_A": "The shortest distance between an atom of the substrate and one of the film.", "interface_dipole_eV": "How far joining raises the film's levels against the substrate's, from where a common vacuum level puts them."}, "search": ["the learned potential PET-MAD, with D3's dispersion, relaxed 32 placings, and has a work of separation of 0.28 J/m² for this one", "BeSe ends, before relaxing and in one cell of its face, in BeSe, BeSe at 1.8 Å", "AlSb ends, before relaxing and in one cell of its face, in AlSb, AlSb at 2.2 Å"], "other_endings": [], "bonding": "shortest distance across 2.39 Å (Al–Be, the film's atom first); contacts within 1.17 times their covalent radii and 0.7 Å of both atoms' shortest: Al–Be 1.8 per nm² at 2.39 Å, Sb–Be 1.8 per nm² at 2.42 Å, Al–Se 1.8 per nm² at 2.45 Å, Sb–Se 1.8 per nm² at 2.87 Å", "structure": {"cell_A": [[3.645, 5.156, 0.0], [-7.291, 5.156, 0.0], [0.0, 0.0, 53.76]], "symbols": "Be Se Be Se Be Se Be Se Be Se Be Se Be Se Be Se Be Se Be Se Be Se Be Se Be Se Be Se Be Se Be Se Be Se Be Se Be Se Be Se Be Se Be Se Be Se Be Se Be Se Be Se Be Se Be Se Be Se Be Se Al Sb Al Sb Al Sb Al Sb Al Sb Al Sb Al Sb Al Sb Al Sb Al Sb Al Sb Al Sb Al Sb Al Sb Al Sb Al Sb Al Sb Al Sb Al Sb Al Sb Al Sb Al Sb", "substrate_atoms": 60, "positions_from_the_learned_potential_A": [[-1.82, 7.36, 7.33], [-3.64, 6.36, 6.78], [-3.64, 5.17, 8.66], [-5.47, 3.87, 8.73], [-1.82, 7.73, 10.55], [-3.64, 6.44, 10.53], [-3.65, 5.16, 12.35], [-5.47, 3.87, 12.35], [-1.82, 7.73, 14.18], [-3.65, 6.44, 14.18], [-3.65, 5.16, 16.0], [-5.47, 3.87, 16.0], [-1.82, 7.73, 17.82], [-3.65, 6.44, 17.82], [-3.66, 5.15, 19.64], [-1.84, 9.02, 19.63], [-1.86, 7.72, 21.44], [-3.66, 6.39, 21.5], [-3.76, 5.0, 23.3], [-1.88, 8.85, 23.33], [-5.47, 7.36, 7.33], [0.0, 1.21, 6.78], [0.0, 0.01, 8.66], [1.82, 3.87, 8.73], [-5.47, 7.73, 10.55], [0.0, 1.28, 10.53], [-7.29, 5.16, 12.35], [1.82, 3.87, 12.35], [1.82, 2.58, 14.18], [0.0, 1.29, 14.18], [0.0, 0.0, 16.0], [1.82, 3.87, 16.0], [-5.47, 7.73, 17.82], [0.0, 1.29, 17.82], [-7.27, 5.16, 19.6], [1.84, 3.88, 19.64], [-5.41, 7.75, 21.46], [0.05, 1.34, 21.42], [-3.54, 10.03, 22.81], [1.8, 4.09, 23.22], [-1.82, 2.21, 7.33], [0.0, 6.36, 6.78], [0.0, 5.17, 8.66], [-1.82, 3.87, 8.73], [-1.82, 2.57, 10.55], [0.0, 6.44, 10.53], [0.0, 5.16, 12.35], [-1.82, 3.87, 12.35], [-1.82, 2.58, 14.18], [0.0, 6.44, 14.18], [0.0, 5.16, 16.0], [-1.82, 3.87, 16.0], [-1.82, 2.58, 17.82], [0.0, 6.44, 17.82], [-0.0, 5.15, 19.62], [-1.83, 3.87, 19.66], [-1.82, 2.53, 21.45], [-0.03, 6.48, 21.4], [-0.18, 5.32, 23.24], [-1.8, 3.76, 23.31], [-1.68, 5.67, 46.21], [-4.22, 5.94, 46.98], [-5.04, 4.77, 44.71], [-0.46, 7.38, 44.61], [-1.41, 6.03, 42.47], [-4.13, 6.04, 42.49], [-5.05, 4.75, 40.33], [-0.48, 7.35, 40.33], [-1.41, 6.03, 38.18], [-4.12, 6.06, 38.18], [-5.05, 4.75, 36.03], [-0.48, 7.35, 36.03], [-1.41, 6.03, 33.88], [-4.12, 6.06, 33.89], [-5.05, 4.75, 31.74], [-0.48, 7.35, 31.74], [-1.47, 6.01, 29.63], [-4.16, 6.07, 29.62], [-4.98, 4.81, 27.42], [-0.53, 7.42, 27.58], [-1.12, 6.31, 25.24], [-3.85, 6.13, 25.44], [1.97, 3.09, 46.21], [-0.57, 3.36, 46.98], [-1.39, 2.19, 44.71], [3.19, 4.8, 44.61], [2.23, 3.45, 42.47], [-0.49, 3.46, 42.49], [-1.41, 2.17, 40.33], [3.17, 4.77, 40.33], [2.24, 3.46, 38.18], [-0.48, 3.48, 38.18], [-1.41, 2.17, 36.03], [3.17, 4.77, 36.03], [2.24, 3.46, 33.88], [-0.48, 3.48, 33.89], [-1.41, 2.17, 31.74], [3.17, 4.77, 31.74], [2.3, 3.47, 29.56], [-0.42, 3.5, 29.57], [-1.57, 1.95, 27.66], [3.2, 4.71, 27.35], [1.98, 3.15, 25.48], [-0.67, 3.63, 25.89]], "relaxed_positions_A": [[-1.82, 7.36, 7.33], [-3.64, 6.36, 6.78], [-3.64, 5.17, 8.66], [-5.47, 3.87, 8.73], [-1.82, 7.73, 10.55], [-3.64, 6.44, 10.53], [-3.65, 5.16, 12.35], [-5.47, 3.87, 12.35], [-1.82, 7.73, 14.18], [-3.65, 6.44, 14.18], [-3.65, 5.16, 16.0], [-5.47, 3.87, 16.0], [-1.82, 7.73, 17.82], [-3.65, 6.44, 17.82], [-3.66, 5.15, 19.65], [-1.84, 9.01, 19.63], [-1.86, 7.71, 21.46], [-3.66, 6.39, 21.51], [-3.76, 5.0, 23.32], [-1.88, 8.86, 23.34], [-5.47, 7.36, 7.33], [0.0, 1.21, 6.78], [0.0, 0.01, 8.66], [1.82, 3.87, 8.73], [-5.47, 7.73, 10.55], [0.0, 1.28, 10.53], [-7.29, 5.16, 12.35], [1.82, 3.87, 12.35], [1.82, 2.58, 14.18], [0.0, 1.29, 14.18], [0.0, 0.0, 16.0], [1.82, 3.87, 16.0], [-5.47, 7.73, 17.82], [0.0, 1.29, 17.82], [-7.27, 5.15, 19.61], [1.83, 3.87, 19.65], [-5.42, 7.74, 21.48], [0.04, 1.33, 21.43], [-3.55, 10.04, 22.84], [1.79, 4.08, 23.24], [-1.82, 2.21, 7.33], [0.0, 6.36, 6.78], [0.0, 5.17, 8.66], [-1.82, 3.87, 8.73], [-1.82, 2.57, 10.55], [0.0, 6.44, 10.53], [0.0, 5.16, 12.35], [-1.82, 3.87, 12.35], [-1.82, 2.58, 14.18], [0.0, 6.44, 14.18], [0.0, 5.16, 16.0], [-1.82, 3.87, 16.0], [-1.82, 2.58, 17.82], [0.0, 6.44, 17.82], [-0.01, 5.15, 19.63], [-1.83, 3.86, 19.66], [-1.84, 2.54, 21.48], [-0.03, 6.47, 21.4], [-0.18, 5.34, 23.27], [-1.81, 3.77, 23.33], [-1.68, 5.65, 46.24], [-4.22, 5.92, 47.01], [-5.04, 4.75, 44.74], [-0.46, 7.36, 44.65], [-1.42, 6.01, 42.51], [-4.14, 6.02, 42.53], [-5.06, 4.73, 40.37], [-0.48, 7.33, 40.37], [-1.41, 6.01, 38.22], [-4.13, 6.04, 38.22], [-5.06, 4.73, 36.07], [-0.48, 7.33, 36.07], [-1.41, 6.01, 33.92], [-4.13, 6.04, 33.92], [-5.06, 4.73, 31.77], [-0.48, 7.33, 31.77], [-1.47, 6.0, 29.65], [-4.17, 6.04, 29.65], [-4.95, 4.8, 27.42], [-0.52, 7.4, 27.61], [-1.08, 6.36, 25.23], [-3.82, 6.15, 25.45], [1.96, 3.07, 46.24], [-0.58, 3.34, 47.01], [-1.39, 2.17, 44.74], [3.19, 4.78, 44.65], [2.23, 3.43, 42.51], [-0.49, 3.44, 42.53], [-1.41, 2.15, 40.37], [3.16, 4.75, 40.37], [2.24, 3.44, 38.22], [-0.48, 3.46, 38.22], [-1.41, 2.15, 36.07], [3.16, 4.75, 36.07], [2.24, 3.44, 33.92], [-0.48, 3.46, 33.92], [-1.41, 2.15, 31.77], [3.16, 4.75, 31.77], [2.29, 3.44, 29.6], [-0.43, 3.49, 29.6], [-1.56, 1.93, 27.67], [3.22, 4.69, 27.41], [2.0, 3.18, 25.51], [-0.64, 3.67, 25.94]], "largest_force_eV_per_A": 0.017}, "run_times": ["structure search with the learned potential PET-MAD and D3 (104 atoms): 118 s on 16 vCPUs (Intel Xeon).", "r²SCAN+rVV10 potentials and edges of a bulk crystal in our DFT code, 2 runs (2 atoms): 5 to 8 s each on 16 vCPUs (AMD EPYC, Intel Xeon).", "HSE06 band edges of a bulk crystal in our DFT code, 2 runs (2 atoms): 9 to 15 s each on 16 vCPUs (AMD EPYC).", "r²SCAN+rVV10 relaxation of a slab in our DFT code, 3 runs (44 to 104 atoms): 49 to 236 s each on 16 vCPUs (AMD EPYC).", "r²SCAN+rVV10 single point of a slab in our DFT code, 3 runs (44 to 104 atoms): 40 to 109 s each on 16 vCPUs (AMD EPYC, Intel Xeon)."]}